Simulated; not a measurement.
{"film": "amorphous In–Zn oxide (In:Zn = 1:2)", "defect": "an oxygen vacancy", "series": "Oxygen vacancies in amorphous In–Zn oxide (In:Zn = 1:2), from site to site", "method": "Plane-wave PAW DFT in our DFT code, at the one k-point (¼, ¼, ¼) and at the film's own fixed lattice. r²SCAN found the structures, with the middle of a smooth cutoff at 330 eV in the searches and then at 540 eV. HSE06, DD-PBE0 and HISS are single points at those structures, at 510 eV. DD-PBE0 has 1/ε∞ = 0.249 of exact exchange, by the film's calculated ε∞, and HISS is a double range-separated hybrid. An even number of electrons was relaxed without spin, and then tested for a lower magnetic state in r²SCAN, but in the hybrids only at saddles with a narrow gap. \"HSE06, relaxed\" is no single point, but has each structure converged again in HSE06. At each charge DFT relaxed starting structures about the site, and for a full shell that stayed there a learned potential proposed more. The lowest form at the site was taken, which needn't be the lowest in the cell. Where hops were searched, it then settled, step by step, into any lower minimum that it reaches with its electrons kept, either over less than 0.2 eV or, if that minimum is no hop away, by a way no higher than its lowest hop. Values are for the settled form unless they say otherwise. A vacancy lies at that O site of the perfect film which is left over when all O are matched to those by the least movement, so it can move while trapped electrons stay on some of the same metals. An ionised one often settles at another site, and its main level then includes that move. Annealing, which wasn't done, would let an ionised one find lower sites and the glass close up further about it, and so raise its levels. A hop moves an O or H by over 1.5 Å to another site, or changes what an H is bonded to. It keeps any trapped electrons at every minimum and saddle on its way, and in r²SCAN has a barrier back of at least 0.15 eV. Its barrier is r²SCAN's highest saddle over the start, with no zero-point energy or correction for images. Where it has several, those within 0.1 eV of that one were tested too, and some lower ones, as where its prefactor is large. Its rate adds the waiting time over any of them that lengthens the wait by a quarter or more in some method. An untested one may still be the slowest. A rate is along that one way, and counts no time in any minimum but the start. A hop's end may fall further. A single hop may be undone, so these aren't the activation energies of diffusion. Climbing-image nudged elastic bands (NEBs) ran towards the likeliest neighbouring minima. A saddle was sought at each hump, and any that converged was relaxed down both sides, until saddles, or NEBs with no hump, joined the two ends, or a few rounds had run. The lowest hops found are given, with each sort of end in turn. Rates are from harmonic transition-state theory with quantum modes and no thermal expansion, times Skodje and Truhlar's tunnelling factor for a parabolic barrier. A prefactor is one saddle's rate divided by exp(−barrier/kT), so it includes the zero-point energy, which the barrier leaves out. Every method's rate has r²SCAN's prefactor, in which any other mode within 15 cm⁻¹ of zero counts as 15. The modes are the whole cell's, at the lower cutoff. Structures and charges are r²SCAN's. In, Ga and Zn count as bonded to O within 2.65, 2.35 and 2.5 Å, and to H within 2.45, 2.2 and 2.25. A bond to O is broken or made if it passes that by 0.15 Å on both sides. Coordinates are in Å from the O, the vacant site, the H or the middle of two H.", "film's_making": "The film is modelled by 7 cubic, periodic and stoichiometric cells of 156 atoms, with no surface and no hydrogen of their own. A learned potential cooled each from a melt, at 10 K/ps from 1,900 to 700 K, at no pressure. 1 more of this film's cells was dropped for beginning to crystallise. r²SCAN relaxed the cells to zero pressure, though a cube keeps a shear stress of about 1 GPa, and aged them: it put a vacancy (neutral, and +2) or a proton at each O, or a hydride beside each metal atom, relaxed, undid that and relaxed again, and kept any form that was over 0.04 eV lower with no O–O or metal–metal bond. A wider search can still find lower ones. A sputtered or ALD film isn't made so, and its structure may differ.", "known_errors": "At 34 sites r²SCAN's search was repeated with twice the effort and another seed. Of their 50 lowest barriers, 37 stayed within 0.05 eV. The rest moved by a median of 24%, and three several-fold, mostly as the defect began in another form. At the full cutoff and with opposite finite differences, 12 hops' r²SCAN prefactors moved by 0.08 of a decade (root mean square; 20%), but the harmonic approximation itself wasn't tested. Converged again in cells eight times as large, in r²SCAN at the lower cutoff, 61 barriers moved by 0.10 eV (root mean square; 12% of their mean), and most where the defect rearranges the film widely. Nine more had saddles whose filled level lay over r²SCAN's conduction edge or within 0.3 eV of it, and at least four of those ionised. Even with their electrons kept at the defect, the nine fell by 25% on average (17% in HSE06 at those structures), and two by over 75%. At the same structures, 31 r²SCAN barriers differed in VASP by 0.05 eV (root mean square; 6%). Against the RPA at the same structures, 36 barriers of defects with H were on average 12% lower in r²SCAN, and 7 to 8% in HSE06 and DD-PBE0, while HISS's scattered by 12%. For 24 of bare vacancies, the root mean square difference was 5% in HSE06 and DD-PBE0, 10% in r²SCAN and 14% in HISS. ", "lab_check": "We found no measured barrier or rate that is known to be this defect's, so these values are unchecked. Models of films' anneals and transistors' drift that were built on like calculations have missed their tests against measurements.", "cell": {"atoms": "In24 Zn48 O84", "side_Å": 12.48, "film's_density_g/cm³": 6.17}, "site": "cell 4, site 146 (In2Zn), an O that was chosen at random, apart from its cell's others", "charges": [{"charge": "+2", "start": {"vacant_O_site_in_the_perfect_film,_which_isn't_the_chosen_one": {"its_metals_(and_how_many_O_each_has)": "Zn at 2.01 Å (4 O), Zn at 2.04 Å (5 O), Zn at 2.09 Å (4 O), In at 2.21 Å (5 O)", "Bader_charge_e": -1.29, "electron's_potential_energy_over_the_mean_at_O_eV": 0.22}}, "search": "19 relaxations at neighbouring places, 33 NEBs and 36 saddles", "hops": [{"hop": "the vacancy moves", "saddles_on_the_way": 2, "at_the_highest": "a rearrangement on the way", "film's_change": {"furthest_move": "O by 2.89 Å", "move_over_0.5_Å": "2 O, 6 Zn and 1 In", "bonds_broken": "1 In–O and 6 Zn–O", "bonds_made": "2 In–O and 3 Zn–O"}, "saddle": {"its_unstable_mode_moves_most": "O", "moving_O's_metals": "Zn at 1.85 Å (3 O), Zn at 2.02 Å (5 O), Zn at 2.12 Å (5 O)", "atoms_within_3.5_Å_of_the_moving_O_xyz": "O 0.00 0.00 0.00; Zn 1.26 1.10 0.78; Zn -0.22 -1.74 -1.01; Zn -0.61 0.85 -1.84; O -1.84 -0.73 -1.84; Zn -2.14 1.02 1.62; O 1.31 0.79 -2.54; O -1.25 -0.31 2.70; In -0.62 -2.23 2.06; O -1.29 -2.88 0.22; O 0.93 2.23 2.31; O 3.07 1.45 0.13", "imaginary_wavenumber_cm⁻¹": 46}, "end": {"metals_about_the_emptied_site": "InZn3"}, "end_over_the_start_eV": {"r²SCAN": 0.45, "HSE06": 0.5, "DD-PBE0": 0.5, "HISS": 0.64, "HSE06, relaxed": 0.48}, "barrier_eV": {"r²SCAN": 0.94, "HSE06": 0.97, "DD-PBE0": 0.98, "HISS": 1.14, "HSE06, relaxed": 0.97}, "barrier's_range_across_methods": {"eV": 0.2, "percent_of_their_mean": 20}, "repeats": [{"method": "Exact exchange with RPA correlation in our DFT code, on r²SCAN's orbitals, with a screening cutoff of 200 eV and at the same k-point and structures. The program warns of so coarse a mesh, but in one InGaZnO₄ cell a 2×2×2 one moved a level and two barriers by under 0.01 eV (about 1% of a barrier).", "barrier_eV": 0.97}], "zero-point_change_eV": -0.05, "rates": {"100 °C": {"prefactor_THz": 82.0, "log10_of_the_rate_per_second": {"r²SCAN": 1.2, "HSE06": 0.8, "DD-PBE0": 0.7, "HISS": -1.4, "HSE06, relaxed": 0.9}, "range_in_decades": 2.6}, "250 °C": {"prefactor_THz": 71.0, "log10_of_the_rate_per_second": {"r²SCAN": 4.8, "HSE06": 4.5, "DD-PBE0": 4.4, "HISS": 2.9, "HSE06, relaxed": 4.5}, "range_in_decades": 1.9}, "400 °C": {"prefactor_THz": 66.0, "log10_of_the_rate_per_second": {"r²SCAN": 6.8, "HSE06": 6.5, "DD-PBE0": 6.5, "HISS": 5.3, "HSE06, relaxed": 6.6}, "range_in_decades": 1.5}}}, {"hop": "the vacancy moves", "saddles_on_the_way": 1, "film's_change": {"furthest_move": "O by 2.72 Å", "move_over_0.5_Å": "2 O and 2 Zn", "bonds_broken": "1 In–O and 3 Zn–O", "bonds_made": "1 In–O and 2 Zn–O"}, "saddle": {"its_unstable_mode_moves_most": "O", "moving_O's_metals": "Zn at 1.87 Å (3 O), Zn at 2.08 Å (5 O), In at 2.43 Å (5 O), Zn at 2.43 Å (4 O)", "atoms_within_3.5_Å_of_the_moving_O_xyz": "O 0.00 0.00 0.00; Zn 1.08 1.50 0.26; Zn -1.49 -0.15 -1.43; In -1.83 -0.28 1.57; Zn 1.15 -1.96 -0.86; O -0.63 -2.16 -1.54; O -2.71 -1.05 -0.14; O 2.03 1.00 1.91; O -0.69 -0.71 3.24; In 2.97 -0.78 1.52", "imaginary_wavenumber_cm⁻¹": 100}, "end": {"metals_about_the_emptied_site": "In2Zn2"}, "end_over_the_start_eV": {"r²SCAN": 1.19, "HSE06": 1.29, "DD-PBE0": 1.3, "HISS": 1.49, "HSE06, relaxed": 1.29}, "barrier_eV": {"r²SCAN": 1.42, "HSE06": 1.56, "DD-PBE0": 1.57, "HISS": 1.89, "HSE06, relaxed": 1.55}, "barrier's_range_across_methods": {"eV": 0.47, "percent_of_their_mean": 30}, "zero-point_change_eV": -0.09, "rates": {"100 °C": {"prefactor_THz": 550.0, "log10_of_the_rate_per_second": {"r²SCAN": -4.4, "HSE06": -6.3, "DD-PBE0": -6.4, "HISS": -10.8, "HSE06, relaxed": -6.2}, "range_in_decades": 6.4}, "250 °C": {"prefactor_THz": 420.0, "log10_of_the_rate_per_second": {"r²SCAN": 1.0, "HSE06": -0.4, "DD-PBE0": -0.5, "HISS": -3.6, "HSE06, relaxed": -0.3}, "range_in_decades": 4.6}, "400 °C": {"prefactor_THz": 380.0, "log10_of_the_rate_per_second": {"r²SCAN": 4.0, "HSE06": 2.9, "DD-PBE0": 2.9, "HISS": 0.4, "HSE06, relaxed": 3.0}, "range_in_decades": 3.5}}}, {"hop": "the vacancy moves", "saddles_on_the_way": 1, "film's_change": {"furthest_move": "O by 3.08 Å", "move_over_0.5_Å": "2 O, 2 Zn and 1 In", "bonds_broken": "2 In–O and 3 Zn–O", "bonds_made": "1 In–O and 2 Zn–O"}, "saddle": {"its_unstable_mode_moves_most": "O", "moving_O's_metals": "Zn at 1.79 Å (3 O), Zn at 1.88 Å (4 O), Zn at 2.27 Å (5 O)", "atoms_within_3.5_Å_of_the_moving_O_xyz": "O 0.00 0.00 0.00; Zn 1.31 -1.15 0.41; Zn -0.15 1.66 0.88; Zn -1.74 0.54 -1.36; Zn 1.17 1.51 -1.62; O -0.12 0.41 -2.58; O -2.00 1.83 0.22; O 1.41 2.74 0.16; Zn -1.66 -2.55 -1.14; O 2.20 -1.16 2.19; O 2.13 -2.72 -0.15; O -2.92 -1.03 -1.55", "imaginary_wavenumber_cm⁻¹": 122}, "end": {"metals_about_the_emptied_site": "In3Zn"}, "end_over_the_start_eV": {"r²SCAN": 0.86, "HSE06": 0.92, "DD-PBE0": 0.93, "HISS": 1.13}, "barrier_eV": {"r²SCAN": 1.5, "HSE06": 1.5, "DD-PBE0": 1.51, "HISS": 1.64, "HSE06, relaxed": 1.48}, "barrier's_range_across_methods": {"eV": 0.17, "percent_of_their_mean": 11}, "zero-point_change_eV": -0.03, "rates": {"100 °C": {"prefactor_THz": 770.0, "log10_of_the_rate_per_second": {"r²SCAN": -5.4, "HSE06": -5.4, "DD-PBE0": -5.6, "HISS": -7.3, "HSE06, relaxed": -5.0}, "range_in_decades": 2.3}, "250 °C": {"prefactor_THz": 790.0, "log10_of_the_rate_per_second": {"r²SCAN": 0.4, "HSE06": 0.4, "DD-PBE0": 0.3, "HISS": -0.9, "HSE06, relaxed": 0.7}, "range_in_decades": 1.6}, "400 °C": {"prefactor_THz": 800.0, "log10_of_the_rate_per_second": {"r²SCAN": 3.7, "HSE06": 3.6, "DD-PBE0": 3.6, "HISS": 2.6, "HSE06, relaxed": 3.9}, "range_in_decades": 1.3}}, "notes": ["At the end, relaxing in HSE06 led to another structure, with a move of 1.4 Å, so that has no value."]}]}, {"charge": "0", "start": {"vacant_O_site_in_the_perfect_film": {"its_metals_(and_how_many_O_each_has)": "Zn at 1.88 Å (4 O), In at 2.03 Å (5 O), In at 2.05 Å (5 O)", "Bader_charge_e": -1.28, "electron's_potential_energy_over_the_mean_at_O_eV": -0.01}, "trapped_electrons": {"of_the_highest_filled_level": "In with 4 O has 11% (and gains 0.56 e), Zn with 3 O has 11% (and gains 0.38 e)", "closest_of_those_metals": "In–Zn at 2.67 Å, against 3.23 in the perfect film"}}, "search": "13 relaxations at neighbouring places, 14 NEBs and 15 saddles", "ionising": "It can give electrons to the conduction band. In r²SCAN the lowest such way found has its top 0.84 eV over the start. That is only an upper bound, and has no rate, since the band lies well over its true edge at this k-point. That way is lower than any hop that was found at this charge, so in r²SCAN it would probably ionise first.", "hops": [{"hop": "the vacancy moves", "saddles_on_the_way": 2, "film's_change": {"furthest_move": "O by 2.62 Å", "move_over_0.5_Å": "2 O and 1 Zn", "bonds_broken": "3 In–O and 2 Zn–O", "bonds_made": "3 In–O and 2 Zn–O"}, "saddle": {"its_unstable_mode_moves_most": "O", "moving_O's_metals": "In at 2.04 Å (4 O), In at 2.09 Å (5 O), In at 2.55 Å (5 O)", "atoms_within_3.5_Å_of_the_moving_O_xyz": "O 0.00 0.00 0.00; In 0.99 -1.12 1.39; In -1.17 1.72 -0.21; In -1.21 -1.31 -1.82; O -2.13 0.80 -1.84; Zn 1.36 2.24 1.39; O -2.68 0.77 1.22; O 0.11 -0.33 -3.12; O 2.96 -0.82 0.67; Zn -3.13 -0.96 0.34; O -0.08 2.91 -1.70; Zn 2.00 -0.35 -2.78", "imaginary_wavenumber_cm⁻¹": 201}, "end": {"trapped_electrons": {"of_the_highest_filled_level": "In with 4 O has 22% (and gains 0.73 e), Zn with 3 O has 14% (and gains 0.32 e)", "closest_of_those_metals": "In–Zn at 2.69 Å, against 3.11 in the perfect film"}, "metals_about_the_emptied_site": "In2Zn"}, "end_over_the_start_eV": {"r²SCAN": 0.44, "HSE06": 0.44, "DD-PBE0": 0.45, "HISS": 0.39}, "barrier_eV": {"r²SCAN": 1.51, "HSE06": 1.81, "DD-PBE0": 1.86, "HISS": 2.24}, "barrier's_range_across_methods": {"eV": 0.73, "percent_of_their_mean": 39}, "zero-point_change_eV": -0.06, "rates": {"100 °C": {"prefactor_THz": 3100.0, "log10_of_the_rate_per_second": {"DD-PBE0": -9.7}}, "250 °C": {"prefactor_THz": 2800.0, "log10_of_the_rate_per_second": {"DD-PBE0": -2.5}}, "400 °C": {"prefactor_THz": 2700.0, "log10_of_the_rate_per_second": {"DD-PBE0": 1.5}}}, "notes": ["At the saddle, in r²SCAN, HSE06, HISS and relaxed HSE06, the highest filled level lies over the conduction edge or within 0.3 eV of it, so in a larger cell the band may take its electrons.", "At the saddle, relaxing in HSE06 led to another structure, with a move of 0.5 Å, so that has no value.", "At the end, relaxing in HSE06 led to another structure, with a move of 0.6 Å, so that has no value.", "Its prefactor is unusually large, as the modes are much softer at the saddle. The harmonic rate may be too high, or another of its saddles may limit it."]}]}], "note_on_the_runs": "A run of rough relaxations has up to four, with the time of all and the steps of the longest.", "run_times": ["rough r²SCAN relaxations of a search, in our DFT code, 10 runs (155 atoms): 58 to 663 s each on 4 vCPUs (AMD EPYC, Intel Xeon).", "rough r²SCAN bands, with their saddles and descents, in our DFT code, 24 runs (155 atoms): 332 to 2,613 s each on 8 vCPUs (AMD EPYC, Intel Xeon).", "rough r²SCAN bands, with their saddles and descents, in our DFT code, 23 runs (155 atoms): 224 to 1,749 s each on 4 vCPUs (AMD EPYC, Intel Xeon).", "r²SCAN saddle search and single point, in our DFT code, 5 runs (155 atoms): 193 to 411 s each on 8 vCPUs (Intel Xeon).", "single points in HSE06, DD-PBE0, HISS, with the search for lower states, in our DFT code, 8 runs (155 atoms): 558 to 2,470 s each on 16 vCPUs (AMD EPYC, Intel Xeon).", "HSE06 saddle search and single point, in our DFT code, 4 runs (155 atoms): 1,604 to 2,699 s each on 16 vCPUs (AMD EPYC, Intel Xeon).", "r²SCAN relaxation and single point, in our DFT code, 4 runs (155 atoms): 151 to 274 s each on 8 vCPUs (AMD EPYC, Intel Xeon).", "HSE06 relaxation and single point, in our DFT code, 4 runs (155 atoms): 314 to 930 s each on 16 vCPUs (AMD EPYC, Intel Xeon).", "the whole cell's rough r²SCAN force constants, by finite differences, in our DFT code, 2 runs (155 atoms): 17,946 to 18,098 s each on 4 vCPUs (Intel Xeon).", "the whole cell's rough r²SCAN force constants, by finite differences, in our DFT code, 5 runs (155 atoms): 150 to 231 s each on one H100.", "single point with r²SCAN, then the RPA, in our DFT code, 3 runs (155 atoms): 76 to 81 s each on one H100.", "single points in r²SCAN, HSE06, DD-PBE0, HISS, with the search for lower states, in our DFT code, 2 runs (155 atoms): 39 to 42 s each on one H100."]}